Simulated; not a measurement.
{"property": "cleavage", "host": "Si3N4", "host_structure": "β-Si3N4-type", "plane": "(0 0 0 1)", "series": ["The cleavage of β-Si3N4-type Si3N4", "The cleavage of β-Si3N4-type crystals on (0 0 0 1)"], "definition": "The work of separation is the energy to part the crystal at a cut, per unit area, and so is the sum of the two new faces' energies. The rigid one moves the two sides apart with no atom relaxed, and the traction is its slope with the opening. The cut is the one with the lowest relaxed work that was found in the plane's own cell, and the lowest work also counts any wider cell that was searched. Griffith's toughness is the stress intensity at which a sharp mode-I crack on this plane releases the lowest work, by anisotropic elasticity in plane strain. It is given as a range over the directions of the crack's front. It leaves out lattice trapping and plastic flow, so a ductile metal's real toughness is far higher. The z axis is the plane's normal, so a slab's upper face is (0 0 0 1).", "method": "r²SCAN in VASP 6.6.1 (a patched build), on 84 atoms that are 17.4 Å thick, in a cell of 7.60 × 7.60 Å at 60°, with about 12.5 Å of vacuum once they're apart. The learned potential PET-MAD ranked 21 cuts of the plane's own cell, and searched the lowest for other forms, in 162 relaxations from shakes and bursts of heat. No wider cell was searched. r²SCAN then relaxed the starts that are listed, and every value and structure here is DFT's. No atom was added or removed, and a reconstruction of a longer period would be missed. Forms in which N or O pairs as in a molecule were left out, where there was any other. Proposed forms in which a layer peels off were left out, since in a metastable crystal they begin another phase. So were clean faces on which the search's heat or hard shakes had put an atom on another element's site, or sunk one metal below another, which takes diffusion. The slab's middle, with 28 of its atoms, was held as in the crystal. The rest was relaxed on 4 k-points, and the energy is on 9 k-points, with Gaussian smearing of 0.07 eV and, where its faces differ, a dipole correction. A relaxation had that only if the slab has a gap and its two vacuum levels differ by over 1 eV. The closed cell has the same points in the plane, and its cut was opened by lengthening its third vector. All values are from plane waves to 600 eV and the PAW datasets Si and N_GW_new. Stresses were corrected for the basis's Pulay stress. Moments, parallel on each face, were tried on the atoms that lose bonds, in the rigid cut and in any low slab with a gap under 0.6 eV. A magnetic state is given if it's over 4 meV lower, so where moments are just setting in, a traction can be too high by a few per cent of the peak. PBEsol and r²SCAN+rVV10 repeated the key energies, and the traction at r²SCAN's peak, as single points on its structures, strained to their own lattices, but for r²SCAN+rVV10, which is on r²SCAN's. HSE06 repeated the relaxed work on the unstrained structures and 4 k-points, with r²SCAN's change to the finer mesh added. The other functionals had the starting moments of r²SCAN's magnetic states, and tried no others. Bader's charges are from critic2. Neighbours are listed out to 2.11 Å, or to 1.22 times the nearest one's distance if that is more, and gaps are those on the k-mesh. There is no spin–orbit coupling, zero-point motion or temperature.", "known_errors": "On the cases calculated so far, the main method missed its check against published measurements, most of them taken from abstracts or at second hand: Griffith's toughness was off by 31% (0.18 MPa√m) at the median of 37 measured planes of brittle crystals, and too low in 25, and the order was right in 92% of the pairs whose measurements differ by over 30%. The plane of lowest toughness was one that is seen to cleave most readily in 36 of 47 crystals. In a sample of planes, a finer k-mesh or a thicker slab moved the work by under 1%, but by 3% where a face reconstructs deeply. Single points in a second code, our DFT code, on the same structures gave most works within 2%, and all within about 4%. With dispersion a slab still attracts its images: twice the vacuum raised such functionals' works by up to 0.013 J/m², which is 3% of a layered crystal's. A harder search of the wider cells was then added wherever a wider form competes, except in metallic elements, but such a plane may have a still lower one. The traction is that of the cut of the lowest rigid work, and on the learned potential another cut's peak is over 10% lower in 4% of planes.", "doubts": ["Some of these results are doubtful; see the notes after them."], "rigid_work_of_separation_J_per_m2": {"r2SCAN": 7.67, "PBEsol": 7.21, "r2SCAN+rVV10": 8.05}, "relaxed_work_of_separation_J_per_m2": {"r2SCAN": 5.66, "PBEsol": 5.23, "r2SCAN+rVV10": 6.07, "HSE06": 5.48}, "agreement_on_the_lowest_work": "The methods span 0.84 J/m², or 15% of their mean size.", "peak_traction_GPa": {"r2SCAN": 62.2, "PBEsol": 58.6, "r2SCAN+rVV10": 63.0}, "agreement_on_the_traction": "The methods span 4.4 GPa, or 7% of their mean size.", "opening_at_the_peak_r2SCAN_ang": 0.45, "Griffith_toughness_r2SCAN_MPa_sqrt_m": [1.54, 1.54], "stiffness_along_the_normal_r2SCAN_GPa": 573, "cut": {"bonds_broken_in_the_cell": "6 Si–N of 1.74 Å", "outermost_atoms": "3 Si + 4 N on both faces", "gap_between_its_atomic_planes_ang": 1.45, "bonds_broken_per_nm2": 12.0, "rigid_work_per_broken_bond_r2SCAN_eV": 4.0}, "perfect_crystal_r2SCAN": {"space_group": "P6_3/m (176)", "conventional_cell_to_which_the_indices_refer": {"a_ang": 7.603, "c_ang": 2.904, "gamma": 120.0}, "gap_eV": 4.99, "atoms": [{"element": "Si", "neighbours_ang": "4 N at 1.733", "bader_charge_e": 3.11}, {"element": "N", "neighbours_ang": "3 Si at 1.735", "bader_charge_e": -2.33}, {"element": "N", "neighbours_ang": "3 Si at 1.729", "bader_charge_e": -2.33}]}, "rigid_opening_r2SCAN": {"columns": ["opening_ang", "energy_J_per_m2", "traction_GPa", "gap_eV"], "rows": ["0 | 0.0 | 0.0 | 4.98", "0.15 | 0.319 | 38.4 | 4.72", "0.3 | 1.049 | 56.5 | 4.36", "0.45 | 1.95 | 62.2 | 3.9", "0.6 | 2.878 | 60.7 | 3.4", "0.8 | 4.019 | 52.9 | 2.78", "1.05 | 5.186 | 40.3 | 2.11", "1.4 | 6.297 | 24.0 | 1.46", "1.9 | 7.092 | 9.73 | 1.04", "2.6 | 7.479 | 2.91 | 0.84", "3.6 | 7.624 | 0.65 | 0.78", "apart | 7.671 | – | 0.78"]}, "starts_on_the_coarser_mesh_r2SCAN": [{"start": "the rigid cut", "cut": {"bonds_broken_in_the_cell": "4 Si–N of 1.73 Å, 6 Si–N of 1.74 Å", "outermost_atoms": "1 Si on both faces", "shape": "the sides interlock by 1.45 Å"}, "work_J_per_m2": 6.97, "ended": "with atoms on other sites"}, {"start": "another start's end, with its atoms renumbered", "work_J_per_m2": 6.97}, {"start": "the rigid cut", "work_J_per_m2": 6.04}, {"start": "the rigid cut", "cut": {"bonds_broken_in_the_cell": "4 Si–N of 1.73 Å, 6 Si–N of 1.74 Å", "outermost_atoms": "1 Si on both faces", "shape": "the sides interlock by 1.45 Å"}, "work_J_per_m2": 8.76}, {"start": "the potential's lowest", "work_J_per_m2": 5.66, "ended": "as the one given"}, {"start": "the potential's lowest", "work_J_per_m2": 5.66}, {"start": "a shake of the best", "work_J_per_m2": 5.66}], "relaxed_slab_r2SCAN": {"slab_gap_eV": 3.12, "ionisation_energy_of_the_highest_filled_level_which_may_be_a_surface_state_eV": 6.24, "outermost_atoms_of_the_upper_face": [{"element": "N", "depth_ang": 0.0, "moved_outwards_ang": 0.49, "moved_sideways_ang": 0.83, "neighbours_ang": "1 Si at 1.622, 1 Si at 1.678", "bader_charge_e": -2.16}, {"element": "N", "depth_ang": 0.46, "moved_outwards_ang": 0.03, "moved_sideways_ang": 0.81, "neighbours_ang": "1 Si at 1.744, 1 Si at 1.773, 1 Si at 1.874", "bader_charge_e": -2.23}, {"element": "N", "depth_ang": 0.51, "moved_outwards_ang": -0.02, "moved_sideways_ang": 0.55, "neighbours_ang": "1 Si at 1.696, 2 Si at 1.784", "bader_charge_e": -2.27}, {"element": "Si", "depth_ang": 0.61, "moved_outwards_ang": -0.13, "moved_sideways_ang": 0.65, "neighbours_ang": "1 N at 1.678, 2 N at 1.743, 1 N at 1.874", "bader_charge_e": 3.04}, {"element": "Si", "depth_ang": 0.63, "moved_outwards_ang": -0.15, "moved_sideways_ang": 0.51, "neighbours_ang": "1 N at 1.622, 1 N at 1.696, 1 N at 1.765", "bader_charge_e": 2.93}], "outermost_atoms_of_the_lower_face": [{"element": "N", "depth_ang": 0.0, "moved_outwards_ang": 0.49, "moved_sideways_ang": 0.83, "neighbours_ang": "1 Si at 1.622, 1 Si at 1.678", "bader_charge_e": -2.16}, {"element": "N", "depth_ang": 0.46, "moved_outwards_ang": 0.03, "moved_sideways_ang": 0.81, "neighbours_ang": "1 Si at 1.744, 1 Si at 1.773, 1 Si at 1.874", "bader_charge_e": -2.23}, {"element": "N", "depth_ang": 0.51, "moved_outwards_ang": -0.02, "moved_sideways_ang": 0.55, "neighbours_ang": "1 Si at 1.696, 2 Si at 1.784", "bader_charge_e": -2.27}, {"element": "Si", "depth_ang": 0.61, "moved_outwards_ang": -0.13, "moved_sideways_ang": 0.64, "neighbours_ang": "1 N at 1.678, 2 N at 1.743, 1 N at 1.874", "bader_charge_e": 3.04}, {"element": "Si", "depth_ang": 0.63, "moved_outwards_ang": -0.14, "moved_sideways_ang": 0.51, "neighbours_ang": "1 N at 1.622, 1 N at 1.696, 1 N at 1.765", "bader_charge_e": 2.93}], "structure": {"cell_ang": [[7.603, 0.0, 0.0], [3.802, 6.585, 0.0], [0.0, 0.0, 28.5]], "atoms_ang": ["Si -3.175 -4.402 6.375", "Si -2.365 -1.665 6.395", "Si -7.170 -0.398 6.643", "N -0.711 1.070 6.521", "N -4.477 4.844 6.271", "N -5.866 0.681 6.222", "N -3.282 -2.844 5.762", "Si -3.889 3.899 7.669", "Si -5.044 1.222 7.696", "Si -2.053 1.250 7.597", "N -6.367 -1.593 7.741", "N -2.484 -4.197 7.958", "N -2.658 -0.421 7.612", "N -3.570 2.176 7.451", "Si -3.581 -3.932 9.207", "Si -2.481 -1.250 9.162", "Si -5.399 -1.416 9.136", "N -1.324 1.821 9.105", "N -4.816 4.392 9.135", "N -5.070 0.269 9.158", "N -3.887 -2.245 9.160", "Si -3.998 3.942 10.596", "Si -5.151 1.184 10.619", "Si -2.194 1.490 10.583", "N -6.230 -1.914 10.590", "N -2.774 -4.417 10.653", "N -2.408 -0.238 10.585", "N -3.766 2.223 10.577", "Si -3.592 -3.911 12.059", "Si -2.420 -1.155 12.059", "Si -5.393 -1.519 12.059", "N -1.375 1.969 12.059", "N -4.820 4.410 12.059", "N -5.211 0.206 12.059", "N -3.802 -2.195 12.059", "Si -4.012 3.911 13.511", "Si -5.183 1.155 13.511", "Si -2.211 1.519 13.511", "N -6.229 -1.969 13.511", "N -2.784 -4.410 13.511", "N -2.393 -0.206 13.511", "N -3.802 2.195 13.511", "Si -3.592 -3.911 14.963", "Si -2.420 -1.155 14.963", "Si -5.393 -1.519 14.963", "N -1.375 1.969 14.963", "N -4.820 4.410 14.963", "N -5.211 0.206 14.963", "N -3.802 -2.195 14.963", "Si -4.012 3.911 16.416", "Si -5.183 1.155 16.416", "Si -2.211 1.519 16.416", "N -6.229 -1.969 16.416", "N -2.784 -4.410 16.416", "N -2.393 -0.206 16.416", "N -3.802 2.195 16.416", "Si -3.608 -3.940 17.891", "Si -2.387 -1.152 17.878", "Si -5.352 -1.532 17.856", "N -1.410 1.966 17.889", "N -4.773 4.439 17.884", "N -5.213 0.194 17.822", "N -3.760 -2.213 17.898", "Si -3.926 3.967 19.338", "Si -5.196 1.134 19.268", "Si -2.323 1.523 19.312", "N -6.105 -2.060 19.316", "N -2.887 -4.528 19.369", "N -2.407 -0.219 19.340", "N -3.889 2.243 19.315", "Si -3.746 -4.182 20.878", "Si -2.370 -1.268 20.805", "Si -5.266 -1.607 20.778", "N -1.694 2.090 20.863", "N -4.564 4.717 20.733", "N -4.878 0.051 20.517", "N -3.703 -2.406 21.024", "Si -3.930 6.009 21.831", "Si -5.400 0.547 22.099", "Si -2.625 1.215 22.079", "N -6.146 -1.166 22.253", "N -3.232 -5.435 21.953", "N -1.845 -0.286 22.203", "N -4.105 1.419 22.712"]}}, "notes_on_the_results": {"doubts": ["The clean slab's relaxation reaches its held middle, whose bonds changed by up to 1.5% and whose forces reach 0.7 eV/Å. So a thicker slab may give a lower work."]}, "run_times": ["r²SCAN relaxation of the crystal, in VASP (14 atoms): 213 s on 32 vCPUs (AMD EPYC).", "a search of cuts and their faces on the learned potential PET-MAD (84 atoms): 1,277 s on 16 vCPUs (AMD EPYC).", "r²SCAN relaxation of a slab, in VASP, 6 runs (84 atoms): 1,013 to 22,312 s each on 32 vCPUs (AMD EPYC, Intel Xeon).", "r²SCAN relaxation of a slab, from a shake, in VASP (84 atoms): 3,282 s on 32 vCPUs (AMD EPYC).", "r²SCAN single point of a slab, in VASP, 6 runs (84 atoms): 434 to 2,614 s each on 32 vCPUs (AMD EPYC, Intel Xeon).", "r²SCAN single point of the closed cell, in VASP, 2 runs (84 atoms): 165 to 329 s each on 32 vCPUs (AMD EPYC).", "r²SCAN single point of a partly opened cut, in VASP, 10 runs (84 atoms): 181 to 629 s each on 32 vCPUs (AMD EPYC, Intel Xeon).", "PBEsol relaxation of the crystal, in VASP (14 atoms): 52 s on 32 vCPUs (AMD EPYC).", "PBEsol single point of the closed cell, in VASP (84 atoms): 151 s on 32 vCPUs (AMD EPYC).", "PBEsol single point of a slab, in VASP, 2 runs (84 atoms): 474 to 648 s each on 32 vCPUs (AMD EPYC).", "PBEsol single point of a partly opened cut, in VASP (84 atoms): 230 s on 32 vCPUs (AMD EPYC).", "r²SCAN+rVV10 single point of the closed cell, in VASP (84 atoms): 318 s on 32 vCPUs (AMD EPYC).", "r²SCAN+rVV10 single point of a slab, in VASP, 2 runs (84 atoms): 643 to 1,014 s each on 32 vCPUs (AMD EPYC, Intel Xeon).", "r²SCAN+rVV10 single point of a partly opened cut, in VASP (84 atoms): 189 s on 32 vCPUs (Intel Xeon).", "HSE06 single point of the closed cell, in VASP (84 atoms): 1,712 s on 32 vCPUs (AMD EPYC).", "HSE06 single point of a slab, in VASP (84 atoms): 3,497 s on 32 vCPUs (AMD EPYC).", "r²SCAN phonons and stiffness of the unstrained crystal, in VASP (28 atoms): 1,110 s on 32 vCPUs (AMD EPYC)."]}